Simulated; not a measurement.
{"formula": "FrRu2O8", "space_group": "R-3m", "property": "magnetic ordering temperature, exchange couplings and magnons", "method": {"name": "r²SCAN linear response, with a classical Monte Carlo", "program": "The DFT code and UppASD 6.0.2"}, "notes": ["These values belong to the calculated collinear order, which may well not be the real one, and another order would have others.", "The spins are turned slightly, with all the electrons free to relax, and the energy is mapped on E = −Σ J e·e over pairs of unit vectors, so a positive J favours parallel spins.", "The Curie–Weiss temperature is much rougher than an ordering temperature, and can have the wrong sign where couplings compete.", "A coupling's neighbours are the number of such pairs that an atom of its first site has, on average.", "The values leave out spin–orbit coupling.", "The remaining notes are on the crystal's structure and ground state.", "Nearly all the compounds of Fr from which the hull is built are copies of like elements' compounds, so a missing competing phase is likelier than usual.", "Without a U, r²SCAN can turn an insulating oxide or halide with moments into a metal.", "r²SCAN can give a metal moments that are too large, or that the real one lacks, and can choose the wrong order."], "caution": "Some of these results are doubtful; see the notes after them.", "structure": {"cell": {"a": 5.885, "c": 21.353}, "sites": [["Fr", "3a", 0, 0, 0], ["Ru", "6c", 0, 0, 0.2295], ["O", "6c", 0, 0, 0.1495], ["O", "18h", 0.1564, 0.8436, 0.2574]], "relaxed_in": "r²SCAN", "starting_structure": "a guess, made by putting other elements into another crystal's structure, with its cell estimated from like compounds, by learned potentials and a fit to DFT's volumes"}, "values": {"curie_temperature_K": 68, "mean_field_temperature_K": 89, "curie_weiss_temperature_K": 89, "model_keeps_the_order": true, "magnon_bandwidth_meV": 142, "spin_wave_stiffness_meV_Å2": 397, "exchange_stiffness_pJ_per_m": 0.75, "mean_spins_with_what_they_induce_μB": {"Ru": 0.5}, "chief_couplings": [{"pair": "Ru–Ru", "distance_Å": 4.33, "neighbours": 3, "J_meV": 4.03}, {"pair": "Ru–Ru", "distance_Å": 5.59, "neighbours": 3, "J_meV": 1.18}, {"pair": "Ru–Ru", "distance_Å": 5.89, "neighbours": 6, "J_meV": 0.94}, {"pair": "Ru–Ru", "distance_Å": 8.12, "neighbours": 3, "J_meV": 0.76}]}, "ground_state": {"method": "r²SCAN", "program": "dft", "energy_above_hull_meV_per_atom": 25, "magnetic_order": "ferromagnetic"}, "notes_on_the_results": {"notes": ["No d or f shell in it has a moment of over 0.25 μB, so the model takes the atoms with the largest moments for its spins. Such moments needn't act as rigid spins, so its temperatures may be far off.", "An oxide or a halide without a gap is often a false metal, whose couplings can be far from the real crystal's.", "In this calculation it is a metal.", "All of one atom's couplings add up to: Ru +22.9 meV. The model fades them out between 12 and 24 Å, and each sum is of the faded ones, though the chief couplings are given whole.", "In the model this order is stable against every small turn, so no spiral, canting or other order lies lower.", "Moments this small change their size as they turn, which the model leaves out, so the temperatures may be wrong by a factor of two or more.", "The magnons are from linear spin-wave theory without anisotropy. Their stiffness is the geometric mean of three principal values that run from 340 to 430 meV Å². The higher magnons would be broadened by the electrons' spin flips. The model holds these small moments at a fixed size, so its magnons may be far off.", "The response is on a k-mesh of 420 points, with a smearing of 0.1 eV.", "A metal's distant couplings converge slowly. In our test on 142 metals of up to 16 atoms, by the force theorem, a k-mesh 1.5 times as fine, with the couplings faded out by 36 Å, changed the mean-field temperature by a median 1%. It changed those stiffnesses and magnon speeds that we would give as values by a median 3%, and one in ten by over 14%, and it reversed the order's stability against small turns in 9 of the metals.", "The remaining notes are on the crystal's structure and ground state.", "The crystal's relaxation began in space group C2/m with 11 atoms in the primitive cell, and ended within 0.03 Å of the higher symmetry of space group R-3m.", "The ground state's Fermi level lies about 0.2 eV above a gap of about 2.6 eV, with 1 electron between them for every 11 atoms."]}, "run_times": {"this_property": ["r²SCAN single point (11 atoms, 75 k-points, spin-polarised, light settings): 27 s on 4 vCPUs (Intel Xeon).", "r²SCAN single point with exchange couplings (11 atoms, 420 k-points, spin-polarised): 7.1 min on 8 vCPUs (Intel Xeon).", "UppASD, classical Heisenberg Monte Carlo temperature scan with the model's ground state and spin waves (2 spins and 550 couplings per cell, supercells of some thousands of spins): 2.4 min on 2 vCPUs (AMD EPYC).", "Together these used 63 vCPU-minutes."]}}